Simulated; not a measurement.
{"property": "nucleation of a metal on a surface: a small cluster, flat against heaped", "metal": "Mo", "atoms": 6, "substrate": "TiN(111), with a full layer of NH in the places of the next N", "series": ["Mo clusters on TiN(111), with a full layer of NH in the places of the next N, by the number of atoms", "Clusters of 6 atoms on TiN(111), with a full layer of NH in the places of the next N, by the metal", "Clusters of 6 Mo atoms, by the substrate"], "slab": "The slab was cut from the bulk crystal, with 7 atomic layers, of which 4 are Ti. The lowest 3 are held at the bulk's places. A held layer of O covers its back. Its cell has 120 atoms. The full, ordered layer is an idealised ending.", "method": "Plane-wave PAW DFT, with a dipole correction, a 3×3 k-mesh and 0.15 eV of Gaussian smearing, from which the energies are extrapolated to none. r²SCAN+rVV10 (cutoff 570 eV) chose the structures. RPBE (510 eV) and PBEsol (510 eV) relaxed those again wherever they give a value, with no wider search. All are on r²SCAN+rVV10's lattice. In the DFT code each final energy had a search for lower electronic states with collinear spins, which doesn't try every magnetic order. There is no spin–orbit, zero-point or thermal term, and no vibrations were calculated. The free atom is in each method's lowest state, which needn't be the real atom's.", "search": "The learned potentials PET-MAD-S v1.6.0 and PET-OMat-S v1.0.0 (with D3) and a third one relaxed 614 random, grown and altered starts, some of them as deep as the lone adatom, and any that split or came within 4.3 Å of its periodic image was dropped. r²SCAN+rVV10 at 450 eV on a 2×2 k-mesh shifted off Γ began to relax 25 of their low structures, and went on with 6, of which 5 had the full settings. A potential also chose some of the relaxations' steps, but every structure here ends on DFT's own forces (at most 0.06 eV/Å, or 0.08 in the other relaxed methods).", "definitions": "A cluster is heaped if an atom sits on top of others, or stands over 1.2 Å above one and clearly further from the slab, so an upright one counts. Any other is called flat, and can be tilted, puckered or even three-dimensional. Either may be a saddle. One under which a bond of the slab has parted counts apart, as reacted. Reactions, alloying and defects weren't searched for. But for their difference, the energies are of the lower of flat and heaped, and a positive binding is a gain.", "known_errors": "This method missed our own marks against measurements. In r²SCAN+rVV10, dimers' binding on metals had a median error of 47% (0.09 eV; always guessing the measured median gives 34%), too strong in 6 of 14, with the right sign in 10 of 11 changes over 0.1 eV. Lone atoms' binding, nearly all on metals, had a median error of 26% (0.53 eV; always guessing the measured median gives 15%), too strong in 21 of 26, with the right sign in 48 of 62 changes over 0.1 eV. Whether the flat cluster of six is the lower gave the observed wetting in 50 of 59 pairs, and wrongly said 'wets' in 9 and 'does not wet' in 0, while guessing that metals alone are wetted gets 50. No nitride, silica or passivated face was among these. A search of twice the effort from another seed, on 25 random pairs of this sort, ended over 0.1 eV lower for 8 of 129 structures and as much higher for 1 (by at most 1.2 eV, or 11% of that one's binding against free atoms). It found 6 forms that the first hadn't, and missed 3. With a denser mesh (and a metal one layer thicker) or a wider sheet, the binding per atom of 12 clusters of four against free atoms moved by at most 0.09 eV (2%). Heaped less flat moved by at most 0.11 eV (10% of its mean size), but for one case whose new search missed the lowest heap, by 2.0 eV.", "doubts": ["Some of these results are doubtful; see the notes after them."], "energies_eV": {"heaped less flat, for the whole cluster (positive if flat is lower)": {"r²SCAN+rVV10": -4.19, "RPBE": -4.56, "PBEsol": -4.65}, "binding per atom, against lone adatoms": {"r²SCAN+rVV10": 0.95, "RPBE": 0.98, "PBEsol": 0.69}, "binding of the last atom, against a lone adatom": {"r²SCAN+rVV10": 1.21, "RPBE": 1.29, "PBEsol": 0.62}, "energy per atom over the bulk metal": {"r²SCAN+rVV10": 2.46, "RPBE": 2.2, "PBEsol": 2.27}, "binding per atom, against free atoms": {"r²SCAN+rVV10": 3.53, "RPBE": 3.45, "PBEsol": 4.85}, "binding against two clusters, of 4 and 2 atoms": {"r²SCAN+rVV10": 1.82, "RPBE": 2.06, "PBEsol": 0.83}, "binding against two clusters, of 3 and 3 atoms": {"r²SCAN+rVV10": 2.41, "RPBE": 2.48, "PBEsol": 2.06}}, "agreement_on_the_sign": {"heaped less flat, for the whole cluster (positive if flat is lower)": "all 3 methods agree", "binding per atom, against lone adatoms": "all 3 methods agree"}, "reacted_over_the_lowest_intact_in_r²SCAN+rVV10_eV": -7.32, "structures_in_r²SCAN+rVV10": {"surface_cell_ang": [[10.35, 0.0], [-5.17, 8.96]], "flat": {"shape": "planar", "raised_atoms": 0, "distances_between_neighbours_ang": [2.14, 2.17, 2.36, 2.42, 2.43, 2.45, 2.5, 2.7, 2.71], "each_atom's_nearest_in_the_slab_ang": ["N 2.09, H 2.16", "N 2.08, H 2.28", "N 2.10, H 2.13", "N 2.07, H 2.26", "N 2.17, H 2.30", "N 2.17, H 2.36"], "heights_over_the_clean_slab's_highest_atom_but_H_ang": [2.17, 2.15, 2.14, 2.16, 2.26, 2.32], "largest_move_of_a_slab_atom_but_H_ang": 0.28, "bader_charge_e": 1.97, "atoms'_Hirshfeld_moments_muB": [0.8, -0.8, 0.5, 0.8, -0.3, -0.3], "moment_of_the_cell_muB": 0.8, "work_function_eV": 4.23, "binding_within_the_cluster_lifted_off_and_frozen_eV": 13.01, "binding_of_that_frozen_cluster_to_the_slab_eV": 3.97, "distance_to_its_periodic_image_ang": 5.7, "atoms_from_its_middle_ang": ["Mo 0.44 -2.39 -0.03", "Mo -1.48 -0.88 -0.05", "Mo 0.55 0.32 -0.06", "Mo -1.84 1.60 -0.04", "Mo 0.01 2.68 0.06", "Mo 2.32 -1.33 0.12"], "nearest_slab_atoms_ang": ["N -2.18 1.82 -2.07", "N -2.08 -1.30 -2.00", "N 0.55 -2.77 -2.08", "N 0.62 0.28 -2.15", "H 1.64 0.29 -1.89", "H 1.51 -3.08 -1.77", "N 0.50 3.20 -1.98", "N 3.05 -1.29 -1.93", "H -2.60 2.75 -1.83", "H -2.84 -1.88 -1.59", "H 1.33 3.65 -1.55", "H 3.96 -1.00 -1.55", "H 3.09 1.76 -1.18", "H -2.01 4.76 -1.17", "H -2.02 -4.23 -1.15", "H -4.65 0.32 -1.17", "Ti -1.22 0.29 -3.21"]}, "heaped": {"shape": "three-dimensional", "raised_atoms": 3, "distances_between_neighbours_ang": [2.25, 2.25, 2.35, 2.35, 2.45, 2.61, 2.61, 2.64, 2.69, 2.87, 2.87], "each_atom's_nearest_in_the_slab_ang": ["N 2.07, N 2.07, N 2.18", "N 2.10, N 2.16, N 2.23", "N 3.63", "N 2.10, N 2.16, N 2.23", "H 3.42", "H 3.42"], "heights_over_the_clean_slab's_highest_atom_but_H_ang": [1.16, 1.36, 3.47, 1.36, 3.56, 3.56], "largest_move_of_a_slab_atom_but_H_ang": 0.59, "bader_charge_e": 2.11, "atoms'_Hirshfeld_moments_muB": [0.4, 0.1, -0.1, 0.1, -0.3, -0.3], "moment_of_the_cell_muB": -0.2, "work_function_eV": 2.93, "binding_within_the_cluster_lifted_off_and_frozen_eV": 13.23, "binding_of_that_frozen_cluster_to_the_slab_eV": 7.94, "distance_to_its_periodic_image_ang": 8.1, "atoms_from_its_middle_ang": ["Mo -1.80 0.00 -1.25", "Mo 0.44 1.32 -1.05", "Mo -0.98 0.00 1.06", "Mo 0.44 -1.32 -1.05", "Mo 0.94 1.35 1.14", "Mo 0.94 -1.34 1.14"], "nearest_slab_atoms_ang": ["N -1.41 1.88 -2.01", "N -1.41 -1.88 -2.01", "N 1.62 0.00 -2.18", "N -3.73 0.00 -2.26", "N 1.34 2.93 -2.30", "N 1.34 -2.94 -2.30", "H 1.68 3.43 -1.47", "H 1.68 -3.43 -1.46", "H -4.32 0.00 -1.42", "H 2.52 0.00 -1.68", "H -1.87 -2.57 -1.42", "H -1.88 2.57 -1.42", "Ti -0.32 0.00 -3.62", "Ti -2.96 1.54 -3.49", "Ti -2.96 -1.54 -3.49", "Ti 2.28 1.52 -3.51", "Ti 2.28 -1.52 -3.51", "Ti -0.38 3.05 -3.47", "Ti -0.38 -3.05 -3.47"]}, "reacted": {"shape": "planar", "distances_between_neighbours_ang": [2.56, 2.57, 2.76, 2.78, 2.79, 2.79, 2.82, 2.9, 2.91], "each_atom's_nearest_in_the_slab_ang": ["H 1.91, H 1.93, N 1.96, N 2.06, N 2.07", "H 1.89, H 2.08, N 2.08, N 2.09, H 2.11, N 2.16", "H 1.91, H 1.93, N 1.97, N 2.06, N 2.15", "H 1.92, H 1.94, N 1.96, N 2.06, N 2.19", "H 1.91, H 1.95, N 1.96, N 2.08, N 2.18", "H 1.91, N 1.94, N 1.99, N 2.11"], "heights_over_the_clean_slab's_highest_atom_but_H_ang": [1.1, 1.39, 1.18, 1.2, 1.2, 1.07], "slab_bonds_parted": {"H–N": 5}, "largest_move_of_a_slab_atom_but_H_ang": 0.29, "bader_charge_e": 7.24, "atoms'_Hirshfeld_moments_muB": [0.0, 0.0, 0.0, 0.0, 0.0, 0.0], "moment_of_the_cell_muB": 0.0, "work_function_eV": 3.81, "distance_to_its_periodic_image_ang": 5.4, "atoms_from_its_middle_ang": ["Mo -2.44 -1.88 -0.09", "Mo -0.04 -0.52 0.20", "Mo -2.32 1.02 -0.01", "Mo -0.09 2.27 0.01", "Mo 2.43 0.83 0.01", "Mo 2.46 -1.73 -0.12"], "nearest_slab_atoms_ang": ["H -0.94 -1.92 1.08", "H 1.77 -0.55 1.22", "H 1.56 2.19 1.03", "H -0.90 1.07 1.28", "H -3.14 -0.43 0.97", "N 0.79 -1.95 -1.08", "N -1.63 -0.44 -1.14", "N 0.83 0.97 -1.12", "N 3.68 -0.45 -1.04", "N -1.81 2.75 -1.02", "N -1.69 -3.56 -1.01", "N -4.30 -1.98 -1.01", "N 3.44 -3.37 -1.02", "N -4.21 1.07 -1.05", "N 3.45 2.44 -1.05", "N 0.83 3.94 -1.04", "H -4.78 0.88 -0.22", "H 3.67 2.97 -0.20", "H 1.26 4.35 -0.20", "H 3.65 -3.94 -0.20", "H -1.13 -4.02 -0.28", "H -4.96 -1.87 -0.24", "Ti 1.80 -0.49 -2.26", "Ti -0.89 1.13 -2.29", "Ti -0.82 -2.00 -2.26", "Ti -3.43 -0.49 -2.28", "Ti -3.42 -3.46 -2.21", "Ti 1.70 -3.45 -2.27", "Ti 4.37 -1.92 -2.27", "Ti -3.39 2.57 -2.20", "Ti 1.77 2.54 -2.32", "Ti 4.35 1.00 -2.24", "Ti -0.90 4.04 -2.24", "N 2.62 -1.94 -3.49", "N -2.56 -1.98 -3.48"]}}, "lone_adatom": {"binding_against_the_free_atom_eV": {"r²SCAN+rVV10": 2.57, "RPBE": 2.47, "PBEsol": 4.16}, "in_r²SCAN+rVV10": {"each_atom's_nearest_in_the_slab_ang": ["N 1.97, N 1.97, N 1.97"], "heights_over_the_clean_slab's_highest_atom_but_H_ang": [0.9], "largest_move_of_a_slab_atom_but_H_ang": 0.22, "bader_charge_e": 0.92, "atoms'_Hirshfeld_moments_muB": [0.0], "moment_of_the_cell_muB": 0.0, "work_function_eV": 2.52}}, "free_atom's_unpaired_electrons": {"r²SCAN+rVV10": 6.0, "RPBE": 6.0, "PBEsol": 6.0}, "bulk_metal_cohesive_energy_eV": {"r²SCAN+rVV10": 5.99, "RPBE": 5.65, "PBEsol": 7.12}, "clean_slab_in_r²SCAN+rVV10": {"work_function_eV": 2.51}, "other_runs": "Those of the lone adatom, the clean slab and the other references are in this pair's record of two atoms, and each smaller cluster's in its own.", "notes_on_the_results": {"doubts": ["With 1, 2, 3, 4, 5 and 6 Mo a reacted structure lies lower in r²SCAN+rVV10, so the intact ones that the energies use are only metastable."]}, "run_times": ["relaxations with a learned potential, and not DFT, 4 runs (126 atoms): 2 to 43 s each on one shared H100.", "search for a cluster's structures on the learned potential PET-MAD-S v1.6.0 (126 atoms): 1,143 s on 8 vCPUs (AMD EPYC).", "search for a cluster's structures on the learned potential PET-OMat-S v1.0.0 (126 atoms): 1,120 s on 8 vCPUs (Intel Xeon).", "r²SCAN+rVV10 points of a first look at a cluster (first steps chosen on PET-MAD-S v1.6.0, corrected to them), in the DFT code, 7 runs (126 atoms): 182 to 706 s each on 16 vCPUs (AMD EPYC, Intel Xeon).", "r²SCAN+rVV10 points of a first look at a cluster (first steps chosen on PET-OMat-S v1.0.0, corrected to them), in the DFT code, 7 runs (126 atoms): 152 to 408 s each on 16 vCPUs (AMD EPYC).", "r²SCAN+rVV10 points of a first look at a cluster, in the DFT code, 5 runs (126 atoms): 157 to 496 s each on 16 vCPUs (AMD EPYC).", "r²SCAN+rVV10 points that relax a cluster (first steps chosen on PET-MAD-S v1.6.0, corrected to them), in the DFT code, 2 runs (126 atoms): 343 to 397 s each on 16 vCPUs (AMD EPYC).", "r²SCAN+rVV10 points that relax a cluster, with the search for lower states (first steps chosen on PET-MAD-S v1.6.0, corrected to them), in the DFT code, 2 runs (126 atoms): 627 to 1,002 s each on 32 vCPUs (AMD EPYC).", "r²SCAN+rVV10 points that relax a cluster, with the search for lower states, in the DFT code, 2 runs (126 atoms): 1,252 to 1,598 s each on 32 vCPUs (Intel Xeon).", "search for a cluster's structures at the lone adatom's depth, on the learned potential PET-MAD-S v1.6.0, 2 runs (126 atoms): 142 to 245 s each on 16 vCPUs (AMD EPYC, Intel Xeon).", "search for a cluster's structures at the lone adatom's depth, on the learned potential PET-OMat-S v1.0.0, 2 runs (126 atoms): 167 to 354 s each on 16 vCPUs (AMD EPYC, Intel Xeon).", "r²SCAN+rVV10 points of a first look at a cluster (first steps chosen on PET-MAD-S v1.6.0, corrected to them), in the DFT code, 3 runs (126 atoms): 30 to 51 s each on one H100.", "r²SCAN+rVV10 points of a first look at a cluster (first steps chosen on PET-OMat-S v1.0.0, corrected to them), in the DFT code, 3 runs (126 atoms): 25 to 39 s each on one H100.", "r²SCAN+rVV10 points that relax a cluster (first steps chosen on PET-MAD-S v1.6.0, corrected to them), in the DFT code (126 atoms): 55 s on one H100.", "r²SCAN+rVV10 points that relax a cluster (first steps chosen on PET-OMat-S v1.0.0, corrected to them), in the DFT code (126 atoms): 30 s on one H100.", "r²SCAN+rVV10 points that relax a cluster, with the search for lower states (first steps chosen on PET-MAD-S v1.6.0, corrected to them), in the DFT code (126 atoms): 63 s on one H100.", "RPBE points that relax a cluster, with the search for lower states (first steps chosen on PET-MAD-S v1.6.0, corrected to them), in the DFT code (126 atoms): 1,765 s on 32 vCPUs (Intel Xeon).", "PBEsol points that relax a cluster, with the search for lower states (first steps chosen on PET-MAD-S v1.6.0, corrected to them), in the DFT code (126 atoms): 1,402 s on 32 vCPUs (AMD EPYC).", "r²SCAN+rVV10 single points of a cluster lifted off its slab, with the search for lower states, in the DFT code, 2 runs (6 atoms): 385 to 748 s each on 8 vCPUs (AMD EPYC).", "RPBE points that relax a cluster, with the search for lower states, in the DFT code (126 atoms): 741 s on 32 vCPUs (AMD EPYC).", "PBEsol points that relax a cluster, with the search for lower states, in the DFT code (126 atoms): 662 s on 32 vCPUs (AMD EPYC)."]}